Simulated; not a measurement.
{"series": "Br in intermetallic compounds, between the sites", "what_changes": "the host", "about": "These values are gathered from the members' own records, and the series may have further members that aren't given here. A pair of members is compared in the methods that have both. The methods disagree on it if two put it in opposite orders, each by more than any stated margin, and it's otherwise too close to tell if one is within that margin. Signs are counted likewise. A percentage is null where the mean size is within the margin. Agreement between methods doesn't show that they're right.", "quantities": [{"quantity": "the static solution energy from the guest's element, in eV", "methods_and_checks": ["The guest's element is taken as Br₂ gas, which is not its standard state. Calculated in VASP, in an ideal crystal, at r²SCAN's structures, which began from learned potentials' searches. The other methods are single points. We found no sound measurement for this sort of guest and host, so these values are unchecked."], "members": [{"member": "Al₃Sc", "note": "In its lowest form the guest has taken a host atom's site, and pushed that atom out.", "r²SCAN": 4.23, "r²SCAN+rVV10": 4.1, "PBEsol": 4.08, "RPBE": 4.2}, {"member": "TiAl", "note": "Its own record lists a doubt.", "r²SCAN": 3.93, "r²SCAN+rVV10": 3.76, "PBEsol": 3.22, "RPBE": 3.96}, {"member": "TiAl₃", "note": "In its lowest form the guest has taken a host atom's site, and pushed that atom out.", "r²SCAN": 4.65, "r²SCAN+rVV10": 4.5, "PBEsol": 4.25, "RPBE": 4.7}, {"member": "CoAl", "note": "Its own record lists a doubt.", "r²SCAN": 10.53, "r²SCAN+rVV10": 10.4, "PBEsol": 9.23, "RPBE": 9.47}, {"member": "NiAl", "note": "Its own record lists a doubt.", "r²SCAN": 7.83, "r²SCAN+rVV10": 7.7, "PBEsol": 6.99, "RPBE": 7.27}, {"member": "Ni₂Al₃", "note": "In its lowest form the guest has taken a host atom's site, and pushed that atom out. In the lowest interstitial at least one of the host's atoms has left its own site, which may take a high barrier. The values assume that such an atom stays near, though it may go off altogether and leave the guest with a vacancy. Its own record lists a doubt.", "r²SCAN": 3.38, "r²SCAN+rVV10": 3.17, "PBEsol": 2.85, "RPBE": 3.27}, {"member": "Ni₃Al", "note": "Its own record lists a doubt.", "r²SCAN": 5.79, "r²SCAN+rVV10": 5.7, "PBEsol": 5.06, "RPBE": 5.53}, {"member": "CuAl₂", "note": "Its own record lists a doubt.", "r²SCAN+rVV10": 2.43, "PBEsol": 2.32, "RPBE": 2.47}, {"member": "NbAl₃", "r²SCAN": 7.32, "r²SCAN+rVV10": 7.16, "PBEsol": 6.68, "RPBE": 7.14}, {"member": "Mo₃Al", "note": "Its own record lists a doubt.", "r²SCAN": 8.76, "r²SCAN+rVV10": 8.65, "PBEsol": 8.25, "RPBE": 8.59}, {"member": "RuAl", "note": "Its own record lists a doubt.", "r²SCAN": 6.93, "r²SCAN+rVV10": 6.83, "PBEsol": 6.57, "RPBE": 6.97}, {"member": "Ru₂Al₃", "note": "Its own record lists a doubt.", "r²SCAN": 6.27, "r²SCAN+rVV10": 6.14, "PBEsol": 5.69, "RPBE": 6.19}, {"member": "RhAl", "note": "Its own record lists a doubt.", "r²SCAN": 9.47, "r²SCAN+rVV10": 9.44, "PBEsol": 8.74, "RPBE": 8.82}, {"member": "OsAl", "note": "Its own record lists a doubt.", "r²SCAN": 8.31, "r²SCAN+rVV10": 8.16, "PBEsol": 7.77, "RPBE": 8.2}, {"member": "IrAl", "note": "Its own record lists a doubt.", "r²SCAN": 11.12, "r²SCAN+rVV10": 11.01, "PBEsol": 10.11, "RPBE": 10.19}, {"member": "PtAl₂", "note": "In its lowest form the guest has taken a host atom's site, and pushed that atom out. In the lowest interstitial at least one of the host's atoms has left its own site, which may take a high barrier. The values assume that such an atom stays near, though it may go off altogether and leave the guest with a vacancy. By the quicker settings, the guest in the undisturbed crystal lies about 3.3 eV higher, and would have a higher solution energy, a stronger binding to vacancies and perhaps a lower barrier, by up to that much. Its own record lists a doubt.", "r²SCAN+rVV10": 0.91, "PBEsol": 0.82, "RPBE": 1.47}, {"member": "AuAl₂", "note": "In the lowest interstitial at least one of the host's atoms has left its own site, which may take a high barrier. The values assume that such an atom stays near, though it may go off altogether and leave the guest with a vacancy. By the quicker settings, the guest in the undisturbed crystal lies about 1.1 eV higher, and would have a higher solution energy, a stronger binding to vacancies and perhaps a lower barrier, by up to that much. Its own record lists a doubt.", "r²SCAN": 2.96, "r²SCAN+rVV10": 2.81, "PBEsol": 2.77, "RPBE": 3.17}]}, {"quantity": "the static migration barrier in the easiest direction, in eV", "methods_and_checks": ["Calculated in VASP, in an ideal crystal, at r²SCAN's structures, which began from learned potentials' searches. The other methods are single points. We found no sound measurement for this sort of guest and host, so these values are unchecked."], "members": [{"member": "Al₃Sc", "note": "In its lowest form the guest has taken a host atom's site, and pushed that atom out. With vacancies in equilibrium, r²SCAN has at most about 10^-16 of the guests as interstitials at 400 °C. Its own record lists a doubt.", "r²SCAN": 1.51, "r²SCAN+rVV10": 1.51, "PBEsol": 1.13, "RPBE": 1.37}, {"member": "TiAl", "note": "With vacancies in equilibrium, r²SCAN has at most about 10^-14 of the guests as interstitials at 400 °C. Its own record lists a doubt.", "r²SCAN": 1.72, "r²SCAN+rVV10": 1.72, "PBEsol": 1.76, "RPBE": 1.61}, {"member": "TiAl₃", "note": "In its lowest form the guest has taken a host atom's site, and pushed that atom out. With vacancies in equilibrium, r²SCAN has at most about 10^-19 of the guests as interstitials at 400 °C. Its own record lists a doubt.", "r²SCAN": 1.13, "r²SCAN+rVV10": 1.14, "PBEsol": 0.91, "RPBE": 0.98}, {"member": "CoAl", "note": "With vacancies in equilibrium, r²SCAN has at most about 10^-33 of the guests as interstitials at 400 °C. Its own record lists a doubt.", "r²SCAN": 0.49, "r²SCAN+rVV10": 0.5, "PBEsol": 0.49, "RPBE": 0.43}, {"member": "NiAl", "note": "With vacancies in equilibrium, r²SCAN has at most about 10^-24 of the guests as interstitials at 400 °C. Its own record lists a doubt.", "r²SCAN": 0.37, "r²SCAN+rVV10": 0.38, "PBEsol": 0.38, "RPBE": 0.34}, {"member": "Ni₂Al₃", "note": "In its lowest form the guest has taken a host atom's site, and pushed that atom out. In the lowest interstitial at least one of the host's atoms has left its own site, which may take a high barrier. The values assume that such an atom stays near, though it may go off altogether and leave the guest with a vacancy. With vacancies in equilibrium, r²SCAN has at most about 10^-1 of the guests as interstitials at 400 °C. Its own record lists a doubt.", "r²SCAN": 1.04, "r²SCAN+rVV10": 1.01, "PBEsol": 0.72, "RPBE": 0.87}, {"member": "Ni₃Al", "note": "With vacancies in equilibrium, r²SCAN has at most about 10^-23 of the guests as interstitials at 400 °C. Its own record lists a doubt.", "r²SCAN": 0.76, "r²SCAN+rVV10": 0.79, "PBEsol": 0.96, "RPBE": 0.63}, {"member": "CuAl₂", "note": "With vacancies in equilibrium, r²SCAN has at most about 10^-6 of the guests as interstitials at 400 °C. Its own record lists a doubt.", "r²SCAN": 1.31, "r²SCAN+rVV10": 1.29, "PBEsol": 0.96, "RPBE": 0.97}, {"member": "NbAl₃", "note": "With vacancies in equilibrium, r²SCAN has at most about 10^-26 of the guests as interstitials at 400 °C. Its own record lists a doubt.", "r²SCAN+rVV10": 0.32, "PBEsol": 0.27, "RPBE": 0.32}, {"member": "Mo₃Al", "note": "With vacancies in equilibrium, r²SCAN has at most about 10^-33 of the guests as interstitials at 400 °C. Its own record lists a doubt.", "r²SCAN": 1.09, "r²SCAN+rVV10": 1.12, "PBEsol": 1.0, "RPBE": 0.96}, {"member": "RuAl", "note": "With vacancies in equilibrium, r²SCAN has at most about 10^-26 of the guests as interstitials at 400 °C. Its own record lists a doubt.", "r²SCAN": 0.83, "r²SCAN+rVV10": 0.85, "PBEsol": 1.03, "RPBE": 0.9}, {"member": "Ru₂Al₃", "note": "With vacancies in equilibrium, r²SCAN has at most about 10^-21 of the guests as interstitials at 400 °C. Its own record lists a doubt.", "r²SCAN": 2.18, "r²SCAN+rVV10": 2.19, "PBEsol": 2.01, "RPBE": 1.91}, {"member": "RhAl", "note": "With vacancies in equilibrium, r²SCAN has at most about 10^-27 of the guests as interstitials at 400 °C. Its own record lists a doubt.", "r²SCAN": 0.7, "r²SCAN+rVV10": 0.71, "PBEsol": 0.69, "RPBE": 0.63}, {"member": "OsAl", "note": "With vacancies in equilibrium, r²SCAN has at most about 10^-35 of the guests as interstitials at 400 °C. Its own record lists a doubt.", "r²SCAN": 1.02, "r²SCAN+rVV10": 1.04, "PBEsol": 1.03, "RPBE": 0.89}, {"member": "IrAl", "note": "With vacancies in equilibrium, r²SCAN has at most about 10^-36 of the guests as interstitials at 400 °C. Its own record lists a doubt.", "r²SCAN": 1.05, "r²SCAN+rVV10": 1.06, "PBEsol": 1.04, "RPBE": 0.94}, {"member": "PtAl₂", "note": "In its lowest form the guest has taken a host atom's site, and pushed that atom out. In the lowest interstitial at least one of the host's atoms has left its own site, which may take a high barrier. The values assume that such an atom stays near, though it may go off altogether and leave the guest with a vacancy. By the quicker settings, the guest in the undisturbed crystal lies about 3.3 eV higher, and would have a higher solution energy, a stronger binding to vacancies and perhaps a lower barrier, by up to that much. Its own record lists a doubt.", "r²SCAN": 2.71, "r²SCAN+rVV10": 2.76, "PBEsol": 2.54, "RPBE": 2.28}, {"member": "AuAl₂", "note": "In the lowest interstitial at least one of the host's atoms has left its own site, which may take a high barrier. The values assume that such an atom stays near, though it may go off altogether and leave the guest with a vacancy. By the quicker settings, the guest in the undisturbed crystal lies about 1.1 eV higher, and would have a higher solution energy, a stronger binding to vacancies and perhaps a lower barrier, by up to that much. With vacancies in equilibrium, r²SCAN has at most about 10^-4 of the guests as interstitials at 400 °C. Its own record lists a doubt.", "r²SCAN": 0.77, "r²SCAN+rVV10": 0.77, "PBEsol": 0.57, "RPBE": 0.53}]}, {"quantity": "log₁₀ of a lone interstitial's diffusivity in m²/s, in the fastest direction at 400 °C, by transition-state theory with the guest's own vibrations", "methods_and_checks": ["Calculated in VASP, in an ideal crystal, at r²SCAN's structures, which began from learned potentials' searches. The other methods are single points. We found no sound measurement for this sort of guest and host, so these values are unchecked."], "members": [{"member": "Al₃Sc", "note": "In its lowest form the guest has taken a host atom's site, and pushed that atom out. With vacancies in equilibrium, r²SCAN has at most about 10^-16 of the guests as interstitials at 400 °C. Its own record lists a doubt.", "r²SCAN": -18.9, "r²SCAN+rVV10": -18.8, "PBEsol": -16.0, "RPBE": -17.8}, {"member": "TiAl", "note": "With vacancies in equilibrium, r²SCAN has at most about 10^-14 of the guests as interstitials at 400 °C. Its own record lists a doubt.", "r²SCAN": -18.7, "r²SCAN+rVV10": -18.7, "PBEsol": -19.0, "RPBE": -17.9}, {"member": "TiAl₃", "note": "In its lowest form the guest has taken a host atom's site, and pushed that atom out. With vacancies in equilibrium, r²SCAN has at most about 10^-19 of the guests as interstitials at 400 °C. Its own record lists a doubt.", "r²SCAN": -16.1, "r²SCAN+rVV10": -16.2, "PBEsol": -14.5, "RPBE": -15.0}, {"member": "CoAl", "note": "With vacancies in equilibrium, r²SCAN has at most about 10^-33 of the guests as interstitials at 400 °C. Its own record lists a doubt.", "r²SCAN": -10.8, "r²SCAN+rVV10": -10.8, "PBEsol": -10.8, "RPBE": -10.3}, {"member": "NiAl", "note": "With vacancies in equilibrium, r²SCAN has at most about 10^-24 of the guests as interstitials at 400 °C. Its own record lists a doubt.", "RPBE": -9.7}, {"member": "Ni₂Al₃", "note": "In its lowest form the guest has taken a host atom's site, and pushed that atom out. In the lowest interstitial at least one of the host's atoms has left its own site, which may take a high barrier. The values assume that such an atom stays near, though it may go off altogether and leave the guest with a vacancy. With vacancies in equilibrium, r²SCAN has at most about 10^-1 of the guests as interstitials at 400 °C. Its own record lists a doubt.", "r²SCAN": -14.9, "r²SCAN+rVV10": -14.7, "PBEsol": -12.6, "RPBE": -13.7}, {"member": "Ni₃Al", "note": "With vacancies in equilibrium, r²SCAN has at most about 10^-23 of the guests as interstitials at 400 °C. Its own record lists a doubt.", "r²SCAN": -12.3, "r²SCAN+rVV10": -12.5, "PBEsol": -13.6, "RPBE": -11.3}, {"member": "CuAl₂", "note": "With vacancies in equilibrium, r²SCAN has at most about 10^-6 of the guests as interstitials at 400 °C. Its own record lists a doubt.", "r²SCAN": -15.7, "r²SCAN+rVV10": -15.6, "PBEsol": -13.2, "RPBE": -13.3}, {"member": "NbAl₃", "note": "With vacancies in equilibrium, r²SCAN has at most about 10^-26 of the guests as interstitials at 400 °C. Its own record lists a doubt.", "PBEsol": -9.5}, {"member": "Mo₃Al", "note": "With vacancies in equilibrium, r²SCAN has at most about 10^-33 of the guests as interstitials at 400 °C. Its own record lists a doubt.", "r²SCAN": -15.0, "r²SCAN+rVV10": -15.3, "PBEsol": -14.4, "RPBE": -14.1}, {"member": "RuAl", "note": "With vacancies in equilibrium, r²SCAN has at most about 10^-26 of the guests as interstitials at 400 °C. Its own record lists a doubt.", "r²SCAN": -12.3, "r²SCAN+rVV10": -12.4, "PBEsol": -13.6, "RPBE": -12.6}, {"member": "Ru₂Al₃", "note": "With vacancies in equilibrium, r²SCAN has at most about 10^-21 of the guests as interstitials at 400 °C. Its own record lists a doubt.", "r²SCAN": -22.4, "r²SCAN+rVV10": -22.4, "PBEsol": -21.4, "RPBE": -20.4}, {"member": "RhAl", "note": "With vacancies in equilibrium, r²SCAN has at most about 10^-27 of the guests as interstitials at 400 °C. Its own record lists a doubt.", "r²SCAN": -12.4, "r²SCAN+rVV10": -12.5, "PBEsol": -12.3, "RPBE": -11.9}, {"member": "OsAl", "note": "With vacancies in equilibrium, r²SCAN has at most about 10^-35 of the guests as interstitials at 400 °C. Its own record lists a doubt.", "r²SCAN": -14.1, "r²SCAN+rVV10": -14.2, "PBEsol": -14.2, "RPBE": -13.1}, {"member": "IrAl", "note": "With vacancies in equilibrium, r²SCAN has at most about 10^-36 of the guests as interstitials at 400 °C. Its own record lists a doubt.", "r²SCAN": -15.3, "r²SCAN+rVV10": -15.4, "PBEsol": -15.1, "RPBE": -14.4}, {"member": "PtAl₂", "note": "In its lowest form the guest has taken a host atom's site, and pushed that atom out. In the lowest interstitial at least one of the host's atoms has left its own site, which may take a high barrier. The values assume that such an atom stays near, though it may go off altogether and leave the guest with a vacancy. By the quicker settings, the guest in the undisturbed crystal lies about 3.3 eV higher, and would have a higher solution energy, a stronger binding to vacancies and perhaps a lower barrier, by up to that much. Its own record lists a doubt.", "r²SCAN": -26.7, "r²SCAN+rVV10": -27.1, "PBEsol": -25.5, "RPBE": -23.5}, {"member": "AuAl₂", "note": "In the lowest interstitial at least one of the host's atoms has left its own site, which may take a high barrier. The values assume that such an atom stays near, though it may go off altogether and leave the guest with a vacancy. By the quicker settings, the guest in the undisturbed crystal lies about 1.1 eV higher, and would have a higher solution energy, a stronger binding to vacancies and perhaps a lower barrier, by up to that much. With vacancies in equilibrium, r²SCAN has at most about 10^-4 of the guests as interstitials at 400 °C. Its own record lists a doubt.", "r²SCAN": -13.0, "r²SCAN+rVV10": -13.0, "PBEsol": -11.5, "RPBE": -11.1}]}]}